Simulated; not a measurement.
{"formula": "Hf8Pd3Zn", "space_group": "P4/mmm", "property": "plasma frequency and Fermi velocity", "method": {"name": "r²SCAN", "program": "The DFT code and BoltzTraP2 26.3.1", "known_error": "In our tests on 28 metals, its plasma frequencies missed the measured ones by 13% in the median and were mostly too high, most of all in the magnets Fe and FeSn, at 1.7 and 2.6 times the measured."}, "notes": ["BoltzTraP2 interpolated the bands from 240 irreducible k-points. The sums over the Fermi surface are at 300 K, without spin–orbit coupling. The plasma frequency is Drude's, unscreened. All electrons are taken to have one mean free path λ, which isn't calculated. Correlations that make electrons heavier are left out."], "values": {"plasma_frequency_eV": 3.74, "rms_fermi_velocity_1e5_m_per_s": 4.41, "resistivity_times_mean_free_path_1e-16_ohm_m2": 16.2, "lowest_plasma_frequency_eV": 3.13, "highest_plasma_frequency_eV": 4.02, "resistivity_times_mean_free_path_along_best_axis_1e-16_ohm_m2": 14.0, "resistivity_times_mean_free_path_along_worst_axis_1e-16_ohm_m2": 23.5}, "structure": {"cell": {"a": 3.255, "c": 21.892}, "sites": [["Hf", "2g", 0, 0, 0.1701], ["Hf", "2g", 0, 0, 0.3281], ["Hf", "2h", 0.5, 0.5, 0.0787], ["Hf", "2h", 0.5, 0.5, 0.4201], ["Pd", "1a", 0, 0, 0], ["Pd", "2h", 0.5, 0.5, 0.2494], ["Zn", "1b", 0, 0, 0.5]], "relaxed_in": "r²SCAN", "starting_structure": "a guess, made by putting other elements into another crystal's structure, and relaxing or resizing it with learned potentials"}, "ground_state": {"method": "r²SCAN", "program": "dft", "energy_above_hull_meV_per_atom": 0, "magnetic_order": "none"}, "notes_on_the_results": {"notes": ["The plasma frequency is 4.02 eV in the ab plane and 3.13 along c, with a root mean square of 3.74. On their own k-mesh, these sums have 0.53 states per eV and atom at the Fermi level.", "The resistivity times λ is 14.0 × 10⁻¹⁶ Ω m² in the ab plane and 23.5 along c, with a harmonic mean of 16.2."]}, "run_times": {"this_property": ["r²SCAN single point with band energies (12 atoms, 196 k-points, bands at 56 k-points): 42 s on 4 vCPUs (Intel Xeon).", "r²SCAN single point with band energies, 4 runs (12 atoms, 196 k-points): from 15 s (bands at 240 k-points) to 78 s (bands at 320 k-points) on 16 vCPUs, summing to 2.6 min.", "BoltzTraP2, band interpolation and Boltzmann transport, 3 runs (12 atoms, 8 bands): from 3 s (56 irreducible k-points) to 3 s (240 irreducible k-points) on 4 vCPUs (AMD EPYC), summing to 9 s.", "Together these used 44 vCPU-minutes."]}}